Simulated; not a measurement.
{"material": "P-4m2 AlInP₂(112) [zincblende (110)] on Pmc2₁ AlGaN₂(100) [wurtzite (11-20)]", "family": "junctions of semiconductors and insulators", "design": {"substrate": "AlGaN2", "film": "AlInP2", "fit": 1}, "method": "One abrupt interface between two stoichiometric slabs in vacuum, at 0 K, with the film strained to the substrate. Indices are on the axes of each space group's standard setting. Each crystal was relaxed beforehand in r²SCAN+rVV10 in VASP. The learned potential PET-MAD ranked its faces and endings, and with D3 chose the arrangement, and but for magnetic metals and some other magnets set the film's thinning and inner displacements and each slab's far face, which DFT holds as they are. r²SCAN+rVV10 in our DFT code (PAW, 480 eV, dipole correction) relaxed up to 6 Å on each side of the interface, and the same atoms of each slab alone, for up to three pairs of endings. The values are those of the pair with the highest work of separation less the cost of its two cuts, which is the potential's less what the bare slabs gain in DFT. Band edges are those of the unstrained bulk crystals in HSE06, plus any spin–orbit shift from r²SCAN in VASP, lined up by the atoms' potentials in each slab's middle, and followed to the interface along any field there.", "check_against_measurements": {"summary": "The valence offsets were compared with published measurements on 103 pairs, whatever face was measured, and the conduction offsets on 40, many of them derived from measured gaps. They were 0.91 and 0.93 eV off (root mean square). Half of the valence offsets were within 0.38 eV, but 19 missed by over 1 eV, and the worst by 3.9 eV. Sorted afterwards, those with a face that is said to be made neutral by a partly filled plane, or with a warning of a field, did no better than predicting no change, and those with a gap of over 6 eV were about 1.2 eV off. The work and the dipole are unchecked. About a fifth of the library was added after this comparison: most of its magnets, ordered alloys and semimetals, every crystal of over 24 atoms, and those with Pr, Nd or a noble gas.", "properties": {"valence offset": {"bar": "missed, with a mean error in a change of 0.92 eV, against a bar of 0.35 and 1.76 for predicting no change", "least_change_taken_as_resolved": "0.95 eV"}, "conduction offset": {"bar": "missed, with a mean error in a change of 0.70 eV, against a bar of 0.35 and 1.42 for predicting no change", "least_change_taken_as_resolved": "0.95 eV"}}}, "warnings": ["Under this face, AlGaN₂'s ordered cell has planes with unlike shares of Ga and Al, where a random alloy's are alike. So its bare levels and the values belong to this ordering and ending, and needn't be the alloy's.", "AlGaN₂ is a small ordered cell, which stands for a crystal whose mixed atoms are usually disordered. Its gap and band edges may differ from a random one's by a few tenths of an eV.", "AlInP₂ is a small ordered cell, which stands for a crystal whose mixed atoms are usually disordered. Its gap and band edges may differ from a random one's by a few tenths of an eV.", "Nothing tests how far the two crystals would react in time, or whether this interface could be grown. Other faces, endings or oxygen contents can give very different values."], "caution": "Some of these results are doubtful; see the notes after them.", "substrate": {"formula": "AlGaN2", "space_group": "Pmc2_1", "lattice_lengths_A": [3.141, 5.435, 5.088], "face": "(100)", "cells_in_the_ending": 1, "outer_planes_before_relaxing": "Ga₂N₂, Al₂N₂ at 1.6 Å", "on_the_relaxed_bare_face": "each element's outermost atom lies at a depth of 0.0 Å for N, 0.2 Å for Ga and 1.5 Å for Al", "hse06_gap_eV": 4.39, "r2scan_rvv10_gap_without_spin_orbit_coupling_eV": 3.55, "spin_orbit_coupling_included": true, "bare_ionisation_energy_eV": 6.97, "bare_electron_affinity_eV": 2.58}, "film": {"formula": "AlInP2", "space_group": "P-4m2", "lattice_lengths_A": [4.0, 4.0, 5.688], "face": "(112)", "cells_in_the_ending": 1, "outer_planes_before_relaxing": "AlInP₂, AlInP₂ at 2.1 Å", "on_the_relaxed_bare_face": "each element's outermost atom lies at a depth of 0.0 Å for P, 0.7 Å for In and 0.8 Å for Al", "note": "The lattice lengths are the unstrained crystal's, and the bare levels the strained film's.", "hse06_gap_eV": 2.19, "r2scan_rvv10_gap_without_spin_orbit_coupling_eV": 1.84, "spin_orbit_coupling_included": true, "bare_ionisation_energy_eV": 5.64, "bare_electron_affinity_eV": 3.46}, "fit": "2 cells of AlInP₂(112) on 3 of AlGaN₂(100), with [1-10] along [010], in 83.0 Å² and 216 atoms; the film is strained by −3.9% and −4.9% in the plane and +3.4% along its normal", "values": {"valence_offset_eV": 1.78, "conduction_offset_eV": -0.42, "work_of_separation_J_per_m2": 1.5, "shortest_distance_across_A": 1.81, "interface_dipole_eV": 0.45, "alignment": "straddling (type I), with the lower conduction edge in AlInP₂ and the higher valence edge in AlInP₂"}, "standard_errors": {}, "definitions": {"valence_offset_eV": "The film's valence edge less the substrate's.", "conduction_offset_eV": "The film's conduction edge less the substrate's.", "work_of_separation_J_per_m2": "The energy to part the interface into two relaxed slabs, with the film still strained.", "shortest_distance_across_A": "The shortest distance between an atom of the substrate and one of the film.", "interface_dipole_eV": "How far joining raises the film's levels against the substrate's, from where a common vacuum level puts them."}, "search": ["the learned potential PET-MAD, with D3's dispersion, relaxed 32 placings of 2 pairs of endings, and has a work of separation of 1.47 J/m² for this one", "AlGaN₂ ends, before relaxing and in one cell of its face, in Ga₂N₂, Al₂N₂ at 1.6 Å", "AlInP₂ ends, before relaxing and in one cell of its face, in AlInP₂, AlInP₂ at 2.1 Å", "AlGaN₂'s indices are on its ordered cell's axes, and its (100) is the (11-20) face of its parent wurtzite", "AlInP₂'s indices are on its ordered cell's axes, and its (112) is the (110) face of its parent zincblende"], "other_endings": ["in the same DFT with AlGaN₂ ending in Al₂N₂, Ga₂N₂ at 1.6 Å, which ranks 0.22 J/m² behind: valence offset +1.81 eV, conduction offset −0.40 eV, dipole +0.76 eV and work of separation 1.28 J/m², with a bare ionisation energy of 6.69 eV for AlGaN₂ and P–N nearest across (its joined cell's furthest atom, of P, moved 0.82 Å)"], "bonding": "shortest distance across 1.81 Å (P–N, the film's atom first); contacts within 1.17 times their covalent radii and 0.7 Å of both atoms' shortest: P–N 2.4 per nm² at 1.81–1.85 Å, Al–N 2.4 per nm² at 1.87–1.88 Å, In–N 2.4 per nm² at 2.24–2.34 Å, P–Ga 3.6 per nm² at 2.32–2.41 Å, In–Ga 1.2 per nm² at 2.53 Å", "structure": {"cell_A": [[0.0, 5.435, 0.0], [-15.263, 0.0, 0.0], [0.0, 0.0, 50.4]], "symbols": "Al Al N N Ga Ga N N Al Al N N Ga Ga N N Al Al N N Ga Ga N N Al Al N N Ga Ga N N Al Al N N Ga Ga N N Al Al N N Ga Ga N N Al Al N N Ga Ga N N Al Al N N Ga Ga N N Al Al N N Ga Ga N N Al Al N N Ga Ga N N Al Al N N Ga Ga N N Al Al N N Ga Ga N N Al Al N N Ga Ga N N Al Al N N Ga Ga N N Al Al N N Ga Ga N N Al Al N N Ga Ga N N Al Al N N Ga Ga N N Al Al N N Ga Ga N N P In Al P P In Al P P In Al P P In Al P P In Al P P In Al P P In Al P P In Al P P In Al P P In Al P P In Al P P In Al P P In Al P P In Al P P In Al P P In Al P P In Al P P In Al P", "substrate_atoms": 144, "positions_from_the_learned_potential_A": [[-7.73, 3.44, 7.4], [-5.18, 1.99, 7.4], [-9.49, 3.59, 7.18], [-6.94, 1.84, 7.18], [-5.08, 4.53, 8.7], [-7.62, 0.9, 8.7], [-7.04, 4.5, 8.75], [-9.58, 0.94, 8.75], [-7.63, 3.61, 10.34], [-5.09, 1.82, 10.34], [-9.53, 3.59, 10.32], [-6.98, 1.84, 10.32], [-5.08, 4.52, 11.89], [-7.63, 0.91, 11.89], [-7.04, 4.49, 11.9], [-9.59, 0.94, 11.9], [-7.63, 3.62, 13.46], [-5.09, 1.82, 13.46], [-9.52, 3.58, 13.46], [-6.98, 1.85, 13.46], [-5.09, 4.52, 15.03], [-7.63, 0.92, 15.03], [-7.05, 4.49, 15.03], [-9.6, 0.94, 15.03], [-7.63, 3.62, 16.6], [-5.09, 1.82, 16.6], [-9.52, 3.58, 16.6], [-6.98, 1.85, 16.6], [-5.09, 4.52, 18.17], [-7.63, 0.92, 18.17], [-7.05, 4.49, 18.17], [-9.6, 0.94, 18.17], [-7.63, 3.61, 19.72], [-5.09, 1.82, 19.73], [-9.52, 3.58, 19.76], [-6.98, 1.85, 19.75], [-5.09, 4.55, 21.27], [-7.64, 0.89, 21.29], [-7.05, 4.48, 21.3], [-9.6, 0.96, 21.36], [-7.59, 3.57, 22.84], [-5.1, 1.87, 22.83], [-9.48, 3.62, 22.89], [-6.98, 1.81, 22.87], [-5.03, 4.5, 24.46], [-7.43, 0.8, 24.45], [-7.02, 4.38, 24.43], [-9.41, 1.03, 24.54], [-2.64, 3.44, 7.4], [-0.09, 1.99, 7.4], [-4.4, 3.59, 7.18], [-1.85, 1.84, 7.18], [-15.25, 4.53, 8.7], [-2.53, 0.9, 8.7], [-1.95, 4.5, 8.75], [-4.49, 0.94, 8.75], [-2.54, 3.61, 10.34], [-15.26, 1.82, 10.34], [-4.44, 3.59, 10.32], [-1.89, 1.84, 10.32], [-15.26, 4.52, 11.89], [-2.54, 0.91, 11.89], [-1.96, 4.49, 11.9], [-4.5, 0.94, 11.9], [-2.54, 3.62, 13.46], [-0.0, 1.82, 13.46], [-4.43, 3.58, 13.46], [-1.89, 1.85, 13.46], [-0.0, 4.52, 15.03], [-2.55, 0.92, 15.03], [-1.96, 4.49, 15.03], [-4.51, 0.94, 15.03], [-2.54, 3.62, 16.6], [-0.0, 1.82, 16.6], [-4.43, 3.58, 16.6], [-1.89, 1.85, 16.6], [-0.0, 4.52, 18.17], [-2.55, 0.92, 18.17], [-1.96, 4.49, 18.17], [-4.51, 0.94, 18.17], [-2.54, 3.62, 19.73], [-0.0, 1.82, 19.72], [-4.44, 3.59, 19.74], [-1.89, 1.86, 19.75], [-0.0, 4.52, 21.3], [-2.55, 0.92, 21.3], [-1.96, 4.5, 21.29], [-4.51, 0.96, 21.31], [-2.56, 3.65, 22.86], [-0.05, 1.81, 22.81], [-4.46, 3.62, 22.84], [-1.95, 1.88, 22.89], [-0.09, 4.45, 24.55], [-2.55, 0.94, 24.48], [-2.03, 4.55, 24.39], [-4.62, 1.06, 24.48], [-12.81, 3.44, 7.4], [-10.27, 1.99, 7.4], [-14.57, 3.59, 7.18], [-12.03, 1.84, 7.18], [-10.17, 4.53, 8.7], [-12.71, 0.9, 8.7], [-12.12, 4.5, 8.75], [-14.67, 0.94, 8.75], [-12.72, 3.61, 10.34], [-10.17, 1.82, 10.34], [-14.61, 3.59, 10.32], [-12.07, 1.84, 10.32], [-10.17, 4.52, 11.89], [-12.72, 0.91, 11.89], [-12.13, 4.49, 11.9], [-14.68, 0.94, 11.9], [-12.72, 3.62, 13.46], [-10.18, 1.82, 13.46], [-14.61, 3.58, 13.46], [-12.06, 1.85, 13.46], [-10.18, 4.52, 15.03], [-12.72, 0.92, 15.03], [-12.14, 4.49, 15.03], [-14.68, 0.94, 15.03], [-12.72, 3.62, 16.6], [-10.18, 1.82, 16.6], [-14.61, 3.58, 16.6], [-12.06, 1.85, 16.6], [-10.18, 4.52, 18.17], [-12.72, 0.92, 18.17], [-12.14, 4.49, 18.17], [-14.68, 0.94, 18.17], [-12.73, 3.61, 19.74], [-10.18, 1.82, 19.74], [-14.61, 3.58, 19.74], [-12.07, 1.84, 19.78], [-10.19, 4.54, 21.28], [-12.73, 0.9, 21.34], [-12.13, 4.47, 21.35], [-14.68, 0.94, 21.28], [-12.74, 3.57, 22.91], [-10.16, 1.86, 22.9], [-14.61, 3.57, 22.85], [-12.04, 1.81, 22.99], [-10.14, 4.65, 24.31], [-12.83, 0.8, 24.47], [-12.01, 4.49, 24.44], [-14.75, 0.89, 24.32], [-13.25, 1.75, 43.22], [-11.24, 2.93, 42.45], [-15.12, 2.81, 42.43], [-1.66, 1.53, 42.99], [-15.16, 4.53, 40.87], [-13.19, 0.6, 40.92], [-1.72, 0.53, 40.85], [-3.57, 4.58, 40.61], [-1.78, 1.82, 38.84], [-15.05, 3.3, 38.69], [-11.27, 3.22, 38.68], [-13.09, 1.78, 38.65], [-11.32, 4.56, 36.75], [-1.7, 0.6, 36.65], [-13.16, 0.53, 36.64], [-14.99, 4.55, 36.54], [-13.22, 1.84, 34.68], [-11.23, 3.31, 34.57], [-15.06, 3.25, 34.57], [-1.62, 1.83, 34.46], [-15.12, 4.56, 32.6], [-13.13, 0.6, 32.5], [-1.69, 0.53, 32.49], [-3.52, 4.55, 32.39], [-1.76, 1.87, 30.61], [-15.05, 3.37, 30.41], [-11.15, 3.2, 30.46], [-13.05, 1.9, 30.4], [-11.18, 4.63, 28.58], [-1.59, 0.46, 28.58], [-13.18, 0.38, 28.65], [-14.93, 4.4, 28.16], [-13.03, 1.56, 26.67], [-3.3, 3.76, 26.2], [-15.02, 2.21, 25.7], [-1.88, 1.8, 26.5], [-5.62, 1.75, 43.22], [-3.6, 2.93, 42.45], [-7.48, 2.81, 42.43], [-9.29, 1.53, 42.99], [-7.53, 4.53, 40.87], [-5.55, 0.6, 40.92], [-9.35, 0.53, 40.85], [-11.2, 4.58, 40.61], [-9.41, 1.82, 38.84], [-7.42, 3.3, 38.69], [-3.64, 3.22, 38.68], [-5.46, 1.78, 38.65], [-3.69, 4.56, 36.75], [-9.34, 0.6, 36.65], [-5.53, 0.53, 36.64], [-7.36, 4.55, 36.54], [-5.59, 1.84, 34.68], [-3.6, 3.31, 34.57], [-7.43, 3.25, 34.57], [-9.26, 1.83, 34.46], [-7.49, 4.56, 32.6], [-5.5, 0.6, 32.5], [-9.32, 0.53, 32.49], [-11.15, 4.55, 32.39], [-9.31, 1.8, 30.47], [-7.41, 3.4, 30.35], [-3.66, 3.19, 30.45], [-5.51, 1.8, 30.22], [-3.68, 4.55, 28.56], [-9.3, 0.78, 28.15], [-5.46, 0.51, 28.17], [-7.36, 4.58, 28.03], [-5.62, 1.51, 25.88], [-11.75, 3.56, 26.43], [-7.21, 3.37, 25.98], [-9.39, 2.2, 25.9]], "relaxed_positions_A": [[-7.73, 3.44, 7.4], [-5.18, 1.99, 7.4], [-9.49, 3.59, 7.18], [-6.94, 1.84, 7.18], [-5.08, 4.53, 8.7], [-7.62, 0.9, 8.7], [-7.04, 4.5, 8.75], [-9.58, 0.94, 8.75], [-7.63, 3.61, 10.34], [-5.09, 1.82, 10.34], [-9.53, 3.59, 10.32], [-6.98, 1.84, 10.32], [-5.08, 4.52, 11.89], [-7.63, 0.91, 11.89], [-7.04, 4.49, 11.9], [-9.59, 0.94, 11.9], [-7.63, 3.62, 13.46], [-5.09, 1.82, 13.46], [-9.52, 3.58, 13.46], [-6.98, 1.85, 13.46], [-5.09, 4.52, 15.03], [-7.63, 0.92, 15.03], [-7.05, 4.49, 15.03], [-9.6, 0.94, 15.03], [-7.63, 3.62, 16.6], [-5.09, 1.82, 16.6], [-9.52, 3.58, 16.6], [-6.98, 1.85, 16.6], [-5.09, 4.52, 18.17], [-7.63, 0.92, 18.17], [-7.05, 4.49, 18.17], [-9.6, 0.94, 18.17], [-7.63, 3.61, 19.74], [-5.09, 1.82, 19.74], [-9.52, 3.58, 19.76], [-6.98, 1.84, 19.75], [-5.09, 4.53, 21.29], [-7.63, 0.88, 21.31], [-7.05, 4.46, 21.32], [-9.58, 0.93, 21.35], [-7.61, 3.55, 22.88], [-5.09, 1.86, 22.86], [-9.49, 3.59, 22.94], [-6.97, 1.78, 22.89], [-5.01, 4.47, 24.48], [-7.46, 0.76, 24.49], [-6.98, 4.34, 24.44], [-9.42, 0.96, 24.59], [-2.64, 3.44, 7.4], [-0.09, 1.99, 7.4], [-4.4, 3.59, 7.18], [-1.85, 1.84, 7.18], [-15.25, 4.53, 8.7], [-2.53, 0.9, 8.7], [-1.95, 4.5, 8.75], [-4.49, 0.94, 8.75], [-2.54, 3.61, 10.34], [-15.26, 1.82, 10.34], [-4.44, 3.59, 10.32], [-1.89, 1.84, 10.32], [-15.26, 4.52, 11.89], [-2.54, 0.91, 11.89], [-1.96, 4.49, 11.9], [-4.5, 0.94, 11.9], [-2.54, 3.62, 13.46], [-0.0, 1.82, 13.46], [-4.43, 3.58, 13.46], [-1.89, 1.85, 13.46], [-0.0, 4.52, 15.03], [-2.55, 0.92, 15.03], [-1.96, 4.49, 15.03], [-4.51, 0.94, 15.03], [-2.54, 3.62, 16.6], [-0.0, 1.82, 16.6], [-4.43, 3.58, 16.6], [-1.89, 1.85, 16.6], [-0.0, 4.52, 18.17], [-2.55, 0.92, 18.17], [-1.96, 4.49, 18.17], [-4.51, 0.94, 18.17], [-2.54, 3.62, 19.74], [-0.0, 1.82, 19.72], [-4.44, 3.59, 19.73], [-1.89, 1.86, 19.74], [0.0, 4.52, 21.3], [-2.55, 0.92, 21.31], [-1.96, 4.51, 21.29], [-4.51, 0.95, 21.32], [-2.54, 3.65, 22.87], [-0.03, 1.81, 22.8], [-4.43, 3.61, 22.83], [-1.93, 1.88, 22.88], [-0.02, 4.44, 24.52], [-2.53, 0.94, 24.49], [-1.97, 4.56, 24.39], [-4.59, 1.05, 24.5], [-12.81, 3.44, 7.4], [-10.27, 1.99, 7.4], [-14.57, 3.59, 7.18], [-12.03, 1.84, 7.18], [-10.17, 4.53, 8.7], [-12.71, 0.9, 8.7], [-12.12, 4.5, 8.75], [-14.67, 0.94, 8.75], [-12.72, 3.61, 10.34], [-10.17, 1.82, 10.34], [-14.61, 3.59, 10.32], [-12.07, 1.84, 10.32], [-10.17, 4.52, 11.89], [-12.72, 0.91, 11.89], [-12.13, 4.49, 11.9], [-14.68, 0.94, 11.9], [-12.72, 3.62, 13.46], [-10.18, 1.82, 13.46], [-14.61, 3.58, 13.46], [-12.06, 1.85, 13.46], [-10.18, 4.52, 15.03], [-12.72, 0.92, 15.03], [-12.14, 4.49, 15.03], [-14.68, 0.94, 15.03], [-12.72, 3.62, 16.6], [-10.18, 1.82, 16.6], [-14.61, 3.58, 16.6], [-12.06, 1.85, 16.6], [-10.18, 4.52, 18.17], [-12.72, 0.92, 18.17], [-12.14, 4.49, 18.17], [-14.68, 0.94, 18.17], [-12.72, 3.62, 19.75], [-10.17, 1.81, 19.76], [-14.6, 3.58, 19.73], [-12.06, 1.85, 19.75], [-10.18, 4.51, 21.35], [-12.71, 0.91, 21.33], [-12.13, 4.49, 21.33], [-14.67, 0.94, 21.26], [-12.72, 3.6, 22.9], [-10.13, 1.8, 22.94], [-14.6, 3.56, 22.83], [-12.01, 1.85, 22.92], [-10.18, 4.41, 24.59], [-12.74, 0.87, 24.4], [-12.07, 4.51, 24.43], [-14.68, 0.89, 24.28], [-13.22, 1.83, 43.24], [-11.2, 3.0, 42.47], [-15.09, 2.88, 42.46], [-1.63, 1.6, 43.02], [-15.13, 4.6, 40.9], [-13.15, 0.67, 40.95], [-1.69, 0.6, 40.88], [-3.53, 4.65, 40.64], [-1.75, 1.9, 38.87], [-15.02, 3.37, 38.71], [-11.24, 3.29, 38.71], [-13.06, 1.86, 38.68], [-11.29, 4.63, 36.78], [-1.67, 0.67, 36.68], [-13.13, 0.6, 36.67], [-14.96, 4.62, 36.57], [-13.19, 1.92, 34.7], [-11.2, 3.39, 34.6], [-15.03, 3.32, 34.59], [-1.59, 1.9, 34.49], [-15.09, 4.63, 32.63], [-13.1, 0.67, 32.53], [-1.66, 0.6, 32.52], [-3.49, 4.62, 32.42], [-1.74, 1.94, 30.63], [-15.02, 3.39, 30.48], [-11.09, 3.36, 30.42], [-12.97, 2.03, 30.48], [-11.23, 4.52, 28.35], [-1.65, 0.54, 28.59], [-13.02, 0.54, 28.74], [-14.86, 4.62, 28.36], [-12.8, 1.6, 26.65], [-3.26, 3.8, 26.19], [-14.92, 2.05, 25.73], [-1.81, 1.85, 26.49], [-5.59, 1.83, 43.24], [-3.57, 3.0, 42.47], [-7.45, 2.88, 42.46], [-9.26, 1.6, 43.02], [-7.5, 4.6, 40.9], [-5.52, 0.67, 40.95], [-9.32, 0.6, 40.88], [-11.17, 4.65, 40.64], [-9.38, 1.9, 38.87], [-7.39, 3.37, 38.71], [-3.6, 3.29, 38.71], [-5.43, 1.86, 38.68], [-3.66, 4.63, 36.78], [-9.31, 0.67, 36.68], [-5.5, 0.6, 36.67], [-7.33, 4.62, 36.57], [-5.56, 1.92, 34.7], [-3.57, 3.39, 34.6], [-7.4, 3.32, 34.59], [-9.23, 1.9, 34.49], [-7.46, 4.63, 32.63], [-5.47, 0.67, 32.53], [-9.29, 0.6, 32.52], [-11.12, 4.62, 32.42], [-9.31, 1.87, 30.47], [-7.4, 3.47, 30.34], [-3.64, 3.26, 30.48], [-5.48, 1.87, 30.24], [-3.68, 4.57, 28.55], [-9.44, 0.83, 28.14], [-5.46, 0.56, 28.2], [-7.39, 4.68, 28.04], [-5.65, 1.5, 25.89], [-13.03, 4.07, 26.41], [-7.21, 3.37, 26.02], [-9.41, 2.26, 25.9]], "largest_force_eV_per_A": 0.045}, "notes_on_the_results": {"warnings": ["The joined cell has rearranged, moving an atom of In in AlInP₂ by 2.0 Å, and another search could end elsewhere."]}, "run_times": ["structure search with the learned potential PET-MAD and D3 (216 atoms): 511 s on 16 vCPUs (AMD EPYC).", "r²SCAN+rVV10 potentials and edges of a bulk crystal in our DFT code, 2 runs (4 to 8 atoms): 5 s each on 16 vCPUs (AMD EPYC).", "HSE06 band edges of a bulk crystal in our DFT code, 2 runs (4 to 8 atoms): 7 s each on 16 vCPUs (AMD EPYC).", "r²SCAN+rVV10 relaxation of a slab in our DFT code, 5 runs (72 to 216 atoms): 106 to 1,783 s each on 16 vCPUs (Intel Xeon).", "r²SCAN+rVV10 single point of a slab in our DFT code, 5 runs (72 to 216 atoms): 25 to 376 s each on 16 vCPUs (AMD EPYC, Intel Xeon)."]}